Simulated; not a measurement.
{"property": "how strain changes a point defect's energies", "host": "α-Al2O3", "formula": "Al2O3", "defect": "Zn on a site of Al paired with Zr on a site of Al", "symbol": "Zn_Al–Zr_Al", "method": "Plane-wave PAW DFT, in a supercell of 190 sites with one k-point away from Γ, Gaussian smearing of 0.01 eV and no symmetry, at 0 K and without vibrations, dispersion or spin–orbit coupling. Each charge starts from its own lowest site, structure and spin, which a search of many sites, rebonded shapes and random moves had found in r²SCAN and HSE06, without strain and with an older build. HSE06 relaxed the atoms to 0.005 eV/Å without strain, and to 0.01 at each strain of the series. DD-r²SCAN, r²SCAN and HSEsol each moved the atoms again, without strain. Each method has its own lattice and elastic constants, and its cutoff's middle is 510 eV in HSE06, 570 eV in DD-r²SCAN, 570 eV in r²SCAN and 570 eV in HSEsol. DD-r²SCAN is a dielectric-dependent global hybrid on r²SCAN, whose 32.2% of exact exchange is the inverse of r²SCAN's optical permittivity. G₀W₀ gives only the slope of the host's gap, on r²SCAN's orbitals and lattice and among 4×4×4 k-points. Each relaxed cell was searched for lower electronic states, with an open shell's net spin held. A strained one starts from the unstrained structure and magnetic order, so another form may come lower under strain. Dipoles come from the stress less the perfect supercell's, averaged over the defect's own symmetry. Charged formation energies have Kumagai and Oba's correction, with r²SCAN's static permittivity and its slope in the strain. Their dipoles take the band edge's own slope, in place of the program's estimated offset.", "known_error": "Against measurements, and as a share of their mean size, HSE06 missed the volumes of 12 dopants in Si, Ge, GaAs and diamond by 20% on average, the pressure shifts of 16 levels in Si, Ge, GaAs and InP by 19%, and the traceless dipoles of 6 defects in Si and diamond by 26%, with every clear sign right. Most of those levels' shifts are largely the band's own. No other host was checked, and so no oxide or nitride.", "definitions": "Strain and stress are positive in tension. The conventional cell's a lies along x and its b in the plane of x and y, and tensors are listed as xx, yy, zz, yz, xz and xy. The elastic dipole is minus the formation energy's slope in the strain, with the atoms' chemical potentials fixed. The relaxation volume is that energy's slope in the pressure, where 1 Å³ is 6.24 meV/GPa. It's the crystal's change of volume at a fixed number of sites. An atom's listed neighbours are only its nearest, and may leave out bonds that are over about a tenth longer. A charged defect's values depend on where its electrons go, and have the Fermi level tied to the valence band's top unless they name the conduction band. Where a strain splits either edge, dipoles and slopes take its mean, while the series takes the highest valence state and the lowest conduction one. Under biaxial strain the crystal is a film on the named plane with a free face, and under uniaxial stress a bar along the named direction with free sides, both by linear elasticity. Slopes are for the printed orientation under each equivalent plane or direction. The series takes at each sign the one that lowers the energy most, as if the defect could turn. Each charge is oriented and turned by itself, so the difference of two charges' printed slopes needn't be a level's. The values hold only for the printed form and its copies under the host's symmetry. Any form on an unlike site or along an unlike bond wasn't strained, though it can lie close in energy and have slopes of the other sign.", "notes": ["By the search it can also take the charge -3 and +2, at which it wasn't strained.", "All the methods share a supercell and k-point that needn't have the host's symmetry. Where an unpaired electron has nearly equal orbitals to choose from, that can pick one or turn the dipole.", "r²SCAN has no value for the charge +1, since its spin was shared out differently."], "host_crystal": {"space_group": "R-3c", "a_b_c_Å": {"HSE06": [4.753, 4.753, 12.98], "DD-r²SCAN": [4.719, 4.719, 12.89], "r²SCAN": [4.759, 4.759, 12.996], "HSEsol": [4.73, 4.73, 12.906]}, "volume_per_atom_Å3": {"HSE06": 8.46, "DD-r²SCAN": 8.29, "r²SCAN": 8.5, "HSEsol": 8.34}, "bulk_modulus_GPa": {"HSE06": 258, "DD-r²SCAN": 277, "r²SCAN": 255, "HSEsol": 266}, "elastic_constants_in_HSE06_GPa": {"C11": 500, "C12": 166, "C13": 121, "C14": 21, "C24": -21, "C33": 503, "C44": 150, "C56": 21, "C66": 167}, "band_gap_eV": {"HSE06": 8.17, "DD-r²SCAN": 10.51, "r²SCAN": 7.15, "HSEsol": 8.29}, "gap_under_pressure_meV_per_GPa": {"HSE06": 51.3, "DD-r²SCAN": 50.2, "r²SCAN": 49.6, "HSEsol": 49.6, "G₀W₀": 56.8}, "dipole_to_add_per_unit_charge_for_the_conduction_band_in_HSE06_eV": [17.6, 17.6, 5.3, 0.0, 0.0, 0.0]}, "states": [{"charge": 1, "net_spin_μB": 1, "structure_in_HSE06": {"point_group_within_0.04_Å": "1", "in_words": "One Zr has 6 O at 1.96 to 2.19 Å, and lies 0.16 Å from a site of Al, which in the perfect crystal has 6 neighbours at a mean 1.91 Å. One Zn has 3 O at 1.88 to 1.92 Å and 2 O at 2.19 to 2.22 Å, and lies 0.27 Å from a site of Al, which in the perfect crystal has 6 neighbours at a mean 1.91 Å. The largest moments, in μB, are 0.62 on O.", "nearest_atoms_Å": ["Zr 1.17 -0.69 -0.44", "Zn -1.17 0.69 0.44", "O -1.96 2.28 1.03", "O -2.15 -0.83 1.03", "O 0.62 0.56 1.13", "O -0.62 -0.63 -1.25", "O 2.23 0.82 -1.18", "O 2.05 -2.32 -1.17", "O 0.51 -2.03 1.06", "O 2.77 -0.70 1.05", "O -0.44 1.93 -1.21", "O -2.80 0.62 -1.33"]}, "Bader_charges_and_volumes_in_HSE06": "Zr +2.71 e and 9.3 Å³; Zn +1.37 e and 8.2 Å³; the perfect host's Al +2.59 e and 3.1 Å³; the perfect host's O -1.72 e and 12.0 Å³", "elastic_dipole_eV": {"HSE06": [24.3, 25.5, 27.9, -0.7, -0.3, 1.1], "DD-r²SCAN": [26.9, 27.3, 29.7, -1.5, 0.4, 0.9], "HSEsol": [23.8, 25.2, 27.3, -0.6, -0.4, 1.1]}, "relaxation_volume_Å3": {"HSE06": 16.2, "DD-r²SCAN": 16.2, "HSEsol": 15.4}, "relaxation_volume_with_the_Fermi_level_at_the_conduction_band_Å3": {"HSE06": 24.4, "DD-r²SCAN": 24.3, "HSEsol": 23.3}, "slopes_of_the_formation_energy": {"meV_per_%_of_biaxial_strain": {"(0 0 1)": {"HSE06": -363, "DD-r²SCAN": -399, "HSEsol": -353}}, "meV_per_%_of_strain_under_uniaxial_stress": {"[1 0 0]": {"HSE06": -120, "DD-r²SCAN": -140, "HSEsol": -116}, "[0 1 0]": {"HSE06": -118, "DD-r²SCAN": -131, "HSEsol": -115}, "[1 1 0]": {"HSE06": -144, "DD-r²SCAN": -151, "HSEsol": -142}}}}, {"charge": 0, "net_spin_μB": 0, "structure_in_HSE06": {"point_group_within_0.1_Å": "3", "in_words": "One Zr has 6 O at 2.02 to 2.06 Å, 3 Al at 2.89 Å and 1 Zn at 2.92 Å, and lies on a site of Al, which in the perfect crystal has 6 neighbours at a mean 1.91 Å. One Zn has 3 O at 1.90 Å, and lies 0.30 Å from a site of Al, which in the perfect crystal has 6 neighbours at a mean 1.91 Å.", "nearest_atoms_Å": ["Zr 0.00 0.00 -1.46", "Zn 0.00 0.00 1.46", "O -0.79 1.63 2.04", "O -1.02 -1.50 2.04", "O 1.81 -0.13 2.04", "O 1.80 0.11 -2.38", "O -0.80 -1.61 -2.38", "O -1.00 1.50 -2.38", "O 0.77 -1.41 -0.17", "O -1.60 0.04 -0.17", "O 0.83 1.37 -0.17", "Al -2.47 1.43 -1.00", "Al 0.00 -2.86 -1.00", "Al 2.47 1.43 -1.00"]}, "Bader_charges_and_volumes_in_HSE06": "Zr +2.72 e and 9.1 Å³; Zn +1.37 e and 8.2 Å³", "elastic_dipole_eV": {"HSE06": [28.0, 28.0, 21.5, 0.0, 0.0, 0.0], "DD-r²SCAN": [30.0, 30.0, 22.7, 0.0, 0.0, 0.0], "r²SCAN": [27.9, 27.9, 21.3, 0.0, 0.0, 0.0], "HSEsol": [27.9, 27.9, 21.2, 0.0, 0.0, 0.0]}, "relaxation_volume_Å3": {"HSE06": 16.0, "DD-r²SCAN": 15.8, "r²SCAN": 16.0, "HSEsol": 15.3}, "slopes_of_the_formation_energy": {"meV_per_%_of_biaxial_strain": {"(0 0 1)": {"HSE06": -457, "DD-r²SCAN": -490, "r²SCAN": -458, "HSEsol": -451}}, "meV_per_%_of_strain_under_uniaxial_stress": {"[1 0 0], [0 1 0], [1 1 0]": {"HSE06": -160, "DD-r²SCAN": -173, "r²SCAN": -162, "HSEsol": -159}}}}, {"charge": -1, "net_spin_μB": 1, "structure_in_HSE06": {"point_group_within_0.04_Å": "1", "in_words": "One Zr has 6 O at 1.96 to 2.23 Å, 1 Zn at 2.81 Å and 1 Al at 2.82 Å, and lies 0.17 Å from a site of Al, which in the perfect crystal has 6 neighbours at a mean 1.91 Å. One Zn has 3 O at 1.90 to 1.95 Å and 3 O at 2.19 to 2.23 Å, and lies 0.22 Å from a site of Al, which in the perfect crystal has 6 neighbours at a mean 1.91 Å. The largest moments, in μB, are 0.70 on Zr.", "nearest_atoms_Å": ["Zn 1.18 0.65 0.41", "Zr -1.18 -0.65 -0.41", "O 2.95 0.50 1.08", "O 0.33 2.25 1.07", "O 0.21 -0.85 1.21", "O -0.27 0.85 -1.28", "O -0.41 -2.45 -1.17", "O -3.13 -0.62 -1.17", "O -2.06 0.57 1.14", "O 1.88 -0.67 -1.19", "O 1.92 1.98 -1.20", "O -2.00 -2.08 1.10", "Al -1.23 -0.77 2.40"]}, "Bader_charges_and_volumes_in_HSE06": "Zr +2.17 e and 10.9 Å³; Zn +1.37 e and 8.0 Å³", "elastic_dipole_eV": {"HSE06": [32.3, 34.1, 21.3, -2.2, 0.8, -1.6], "DD-r²SCAN": [34.4, 36.4, 22.5, -2.2, 0.8, -1.6], "r²SCAN": [31.9, 34.0, 20.6, -2.4, 0.7, -1.6], "HSEsol": [32.1, 33.9, 20.4, -2.1, 0.8, -1.5]}, "relaxation_volume_Å3": {"HSE06": 18.0, "DD-r²SCAN": 17.9, "r²SCAN": 17.9, "HSEsol": 17.2}, "relaxation_volume_with_the_Fermi_level_at_the_conduction_band_Å3": {"HSE06": 9.8, "DD-r²SCAN": 9.8, "r²SCAN": 10.0, "HSEsol": 9.2}, "slopes_of_the_formation_energy": {"meV_per_%_of_biaxial_strain": {"(0 0 1)": {"HSE06": -561, "DD-r²SCAN": -600, "r²SCAN": -562, "HSEsol": -557}}, "meV_per_%_of_strain_under_uniaxial_stress": {"[1 0 0]": {"HSE06": -189, "DD-r²SCAN": -203, "r²SCAN": -189, "HSEsol": -189}, "[0 1 0]": {"HSE06": -219, "DD-r²SCAN": -235, "r²SCAN": -222, "HSEsol": -218}, "[1 1 0]": {"HSE06": -182, "DD-r²SCAN": -197, "r²SCAN": -184, "HSEsol": -183}}}}], "levels": [{"transition": "(+1/0)", "notes": ["These charges' lowest forms are different centres, on unlike sites, along unlike axes or with their parts exchanged. So this level and its shifts hold only if the defect can move from one to the other."], "above_the_valence_band_eV": {"HSE06": 0.59, "DD-r²SCAN": 1.56, "HSEsol": 0.56}, "growth_of_its_distance_from_the_valence_band_meV_per_GPa": {"HSE06": -1, "DD-r²SCAN": -2, "HSEsol": 0}, "growth_of_its_distance_from_the_conduction_band_meV_per_GPa": {"HSE06": 52, "DD-r²SCAN": 53, "HSEsol": 50}}, {"transition": "(0/-1)", "notes": ["These charges' lowest forms are different centres, on unlike sites, along unlike axes or with their parts exchanged. So this level and its shifts hold only if the defect can move from one to the other."], "above_the_valence_band_eV": {"HSE06": 6.64, "DD-r²SCAN": 7.71, "r²SCAN": 5.87, "HSEsol": 6.7}, "growth_of_its_distance_from_the_valence_band_meV_per_GPa": {"HSE06": 13, "DD-r²SCAN": 13, "r²SCAN": 12, "HSEsol": 11}, "growth_of_its_distance_from_the_conduction_band_meV_per_GPa": {"HSE06": 39, "DD-r²SCAN": 38, "r²SCAN": 38, "HSEsol": 38}}], "agreement_of_the_methods": "Each of the defect's volumes and slopes has 3 to 4 methods. Of the 18 that aren't close to zero, they agree on every sign, and their range is a median 7% of the largest size. They agree on the order of the charges' volumes.", "series_in_HSE06": {"hydrostatic_pressure": {"volume_change_%": [-1.5, 0.0, 1.5], "pressure_GPa": [3.99, 0.0, -3.74], "band_gap_eV": [8.369, 8.17, 7.973], "charge_+1": {"change_in_formation_energy_meV": [393, 0, -385], "the_same_at_the_conduction_band_meV": [592, 0, -582], "mean_distance_from_Zr_to_its_6_nearest_O_Å": [2.049, 2.055, 2.062], "mean_distance_from_Zn_to_its_3_nearest_O_Å": [1.893, 1.901, 1.908]}, "charge_0": {"change_in_formation_energy_meV": [391, 0, -380], "mean_distance_from_Zr_to_its_6_nearest_O_Å": [2.033, 2.04, 2.047], "mean_distance_from_Zn_to_its_3_nearest_O_Å": [1.896, 1.904, 1.911]}, "charge_-1": {"change_in_formation_energy_meV": [439, 0, -429], "mean_distance_from_Zr_to_its_5_nearest_O_Å": [2.082, 2.091, 2.1], "mean_distance_from_Zn_to_its_3_nearest_O_Å": [1.918, 1.928, 1.937]}, "(+1/0)_between_different_centres_above_the_valence_band_eV": [0.587, 0.589, 0.594], "(0/-1)_between_different_centres_above_the_valence_band_eV": [6.686, 6.639, 6.59]}, "biaxial_strain_on_(0 0 1)": {"strain_%": [-2.0, -1.0, 0.0, 1.0, 2.0], "stress_GPa": [-13.01, -6.29, 0.0, 5.88, 11.37], "volume_change_per_unit_strain": 1.52, "band_gap_eV": [8.594, 8.408, 8.17, 7.843, 7.519], "rise_of_the_valence_top_beyond_its_mean_slope_meV": [222, 88, 0, -2, -6], "charge_+1": {"change_in_formation_energy_meV": [946, 451, 0, -364, -728], "the_same_at_the_conduction_band_meV": [1370, 689, 0, -691, -1378], "mean_distance_from_Zr_to_its_6_nearest_O_Å": [2.038, 2.046, 2.055, 2.064, 2.073], "mean_distance_from_Zn_to_its_3_nearest_O_Å": [1.886, 1.893, 1.901, 1.91, 1.92]}, "charge_0": {"change_in_formation_energy_meV": [939, 463, 0, -450, -888], "mean_distance_from_Zr_to_its_6_nearest_O_Å": [2.022, 2.031, 2.04, 2.049, 2.058], "mean_distance_from_Zn_to_its_3_nearest_O_Å": [1.886, 1.895, 1.904, 1.913, 1.923]}, "charge_-1": {"change_in_formation_energy_meV": [903, 475, 0, -559, -1111], "mean_distance_from_Zr_to_its_5_nearest_O_Å": [2.071, 2.081, 2.091, 2.101, 2.111], "mean_distance_from_Zn_to_its_3_nearest_O_Å": [1.909, 1.918, 1.928, 1.938, 1.949]}, "(+1/0)_between_different_centres_above_the_valence_band_eV": [0.582, 0.601, 0.589, 0.502, 0.429], "(0/-1)_between_different_centres_above_the_valence_band_eV": [6.602, 6.65, 6.639, 6.53, 6.415]}, "uniaxial_stress_along_[1 0 0]_unless_another_is_named": {"strain_%": [-1.0, 0.0, 1.0], "stress_GPa": [-4.3, 0.0, 4.23], "volume_change_per_unit_strain": 0.53, "band_gap_eV": [8.242, 8.17, 8.053], "rise_of_the_valence_top_beyond_its_mean_slope_meV": [40, 0, 0], "charge_+1": {"direction": ["[0 1 0]", null, "[1 1 0]"], "change_in_formation_energy_meV": [156, 0, -147], "the_same_at_the_conduction_band_meV": [228, 0, -264], "mean_distance_from_Zr_to_its_6_nearest_O_Å": [2.053, 2.055, 2.059], "mean_distance_from_Zn_to_its_3_nearest_O_Å": [1.897, 1.901, 1.904]}, "charge_0": {"change_in_formation_energy_meV": [160, 0, -160], "mean_distance_from_Zr_to_its_6_nearest_O_Å": [2.037, 2.04, 2.043], "mean_distance_from_Zn_to_its_3_nearest_O_Å": [1.901, 1.904, 1.907]}, "charge_-1": {"direction": ["[1 1 0]", null, "[0 1 0]"], "change_in_formation_energy_meV": [140, 0, -223], "mean_distance_from_Zr_to_its_5_nearest_O_Å": [2.088, 2.091, 2.096], "mean_distance_from_Zn_to_its_3_nearest_O_Å": [1.925, 1.928, 1.932]}, "(+1/0)_between_different_centres_above_the_valence_band_eV": [0.593, 0.589, 0.575], "(0/-1)_between_different_centres_above_the_valence_band_eV": [6.618, 6.639, 6.576]}}, "run_times": ["HSE06 relaxation and search for lower states of the perfect supercell, in the DFT code (190 atoms): 35 s on one H200.", "HSE06 relaxation and search for lower states, in the DFT code, 3 runs (190 atoms): 29 to 39 s each on one H100.", "HSE06 relaxations and searches for lower states under strain of the perfect supercell, in the DFT code (190 atoms): 43 s on one H100.", "HSE06 relaxations and searches for lower states under strain of the perfect supercell, in the DFT code, 4 runs (190 atoms): 38 to 74 s each on one H200.", "HSE06 relaxations and searches for lower states under strain, in the DFT code, 3 runs (190 atoms): 175 to 242 s each on one H100.", "DD-r²SCAN relaxation and search for lower states of the perfect supercell, in the DFT code (190 atoms): 36 s on one H200.", "DD-r²SCAN relaxation and search for lower states, in the DFT code, 3 runs (190 atoms): 38 to 52 s each on one H100.", "r²SCAN relaxation and search for lower states of the perfect supercell, in the DFT code (190 atoms): 118 s on 8 vCPUs (AMD EPYC).", "r²SCAN relaxation and search for lower states, in the DFT code, 3 runs (190 atoms): 189 to 431 s each on 8 vCPUs (AMD EPYC 9755).", "HSEsol relaxation and search for lower states of the perfect supercell, in the DFT code (190 atoms): 35 s on one H200.", "HSEsol relaxation and search for lower states, in the DFT code, 3 runs (190 atoms): 40 to 58 s each on one H100."]}